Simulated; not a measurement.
{"reaction": "Al(CH3)3 + NH2 → Al(CH2)(CH3)2 + NH3", "what": "Abstraction in the gas: NH2 takes H from C.", "about": "One reaction of two uncharged molecules in the gas. The first is a precursor for atomic layer or chemical vapour deposition, a fragment of one or the product of its earlier exchanges, and the other a co-reactant, etchant, by-product or radical that it may meet. Such reactions run where doses overlap, and are only analogues of those on a surface. The reaction was listed by rule, so the same pair may react faster in another way, and its molecules may never have been made. Each is taken as a monomer, though some, such as BH3 and many of Al's, dimerise. Formulas show which atoms are joined, and no multiple bonds.", "method": {"program": "PySCF 2.15.1, in Gaussian basis sets with density fitting. Elements beyond Kr have scalar-relativistic core potentials, and lighter ones no relativity.", "search": "The learned potential OrbMol-v2 searched each molecule's shapes, conformers and spins. It sought the path from random guesses with the bonds half made, and by drawing the free molecules together, and followed each saddle down on both sides. Isomers of one complex are taken to interconvert freely.", "structures": "The lowest few forms of each molecule and the lowest path's saddles were relaxed in ωB97X-D3(BJ), in def2-TZVP with def2-SVP on C and H. So were that path's intermediates, and the reactants' complex and the deepest one where the potential binds them by over 34 kJ/mol, in one whole spin. That functional also gave the harmonic vibrations (by finite differences), the dipoles, the Mayer bond orders and the Hirshfeld charges, whose free atoms are spherical, spin-restricted Hartree–Fock ones.", "energies": "Single points on those structures in def2-TZVPD, with no counterpoise correction. ωB97M-V is the main method, and each molecule has the spin that is lowest in it. Open shells are unrestricted, and so is a singlet saddle, pair's complex or molecule with a partly filled d shell, where ωB97X-D3(BJ) finds that lower. Those states were tested for stability only in that functional, from which the others start. The d⁰ molecules of Cr, Ru and Os were tested too, unless a doubt says otherwise, but are taken as open shells only where all four functionals prefer that by 8 kJ/mol or more, since exact exchange favours it. Other singlet molecules are restricted and untested. r²SCAN has no exact exchange, and usually puts barriers too low. Spin–orbit coupling is left out, but for the levels of free O, OH and halogen atoms, which are from separate first-order PBE0 runs in our DFT code.", "CCSD(T)": "On restricted Hartree–Fock orbitals with a frozen core, in def2-TZVPP, plus MP2's change on going to def2-QZVPP. It isn't extrapolated to a complete basis. Transition metals' outer s and p shells, and the d shells of Ga to Br and In to I, are correlated in these valence bases with no counterpoise correction, which overbinds their saddles and complexes (by up to 26 kJ/mol, or 39%, in a few tests in MP2).", "thermal_terms": "Ideal gases at 1 bar, of rigid rotors with unscaled harmonic vibrations, each in one conformer. The entropy of modes under about 100 cm⁻¹ is damped by Grimme's formula. All the methods share these terms.", "rates": "Transition-state theory from the free reactants over each saddle, with Eckart's tunnelling. That is in series with their meeting, as hard spheres 5 Å across, and with the products' parting, by detailed balance with such a meeting (or for a single product, with its falling apart at kT/h). They're forward rates, in the limit of high pressure, with any complex in a steady state. An error of 10 kJ/mol changes one eightfold at 300 °C. The shared entropies' error can be tenfold too, and isn't in the spread."}, "known_errors": ["Against measurements on small molecules, ωB97M-V missed three of our five marks. Its reaction enthalpies are off by 7 kJ/mol on average (8%) in 27 cases with no transition metal, which passed, and by 20 (24%) in 14 with one, which missed. Its 16 rates of abstraction are off threefold on average, which passed. Its 12 other rates are off twentyfold, and their changes between like cases by 106%, which missed. The worst are its only two of transition metals: Ti(NMe2)4 with NH3 is ten million times too slow, for no known reason, and Fe(CO)4 with H2, which changes spin, 20,000 times too fast. Its 20 activation energies are off by 7 kJ/mol (42%), which missed. In that order CCSD(T), which lacks that Ti case, is off by 6%, 16%, elevenfold, eightfold and 21%. Four more cases have no calculated rate. Nearly all the rates are of silanes and germanes, and none is of Mo, W, Ru, Rh or Ir, nor of an exchange between centres, a silylation, an addition to an oxo or a transfer of O.", "In 47 random cases with a rate, most of them small, a separate search from other random starts gave one over ten times higher in 1 (2%), by 300,000 times, and over ten times lower in 2.", "DFT refines only the potential's lowest saddle for a stage, unless that fails. "], "molecules": {"Al(CH3)3": {"spin": "singlet", "reacting_bonds": ["C–H 1.10 Å, order 0.94"], "dipole_D": 0.01, "symmetry_number": 6}, "NH2": {"spin": "doublet", "dipole_D": 1.95, "symmetry_number": 2}, "Al(CH2)(CH3)2": {"spin": "doublet", "charges_e": ["Al +0.56"], "dipole_D": 0.17, "symmetry_number": 2}, "NH3": {"spin": "singlet", "reacting_bonds": ["N–H 1.01 Å, order 1.00"], "charges_e": ["N -0.33"], "dipole_D": 1.7, "symmetry_number": 3}}, "reaction_enthalpy_at_298_K_kJ_mol": {"ωB97M-V": -36.5, "PW6B95-D3(BJ)": -35.2, "PBE0-D3(BJ)": -35.7, "r²SCAN-D4": -36.1, "CCSD(T)": -38.7, "range": "3.5 kJ/mol, 10% of their mean size", "signs": "agree"}, "of_which_zero_point_kJ_mol": 7.6, "reaction_entropy_at_298_K_J_mol_K": 6.3, "ωB97M-V_reaction_free_energy_at_1_bar_kJ_mol": {"100 °C": -39.2, "200 °C": -40.3, "300 °C": -41.5, "400 °C": -42.8}, "paths": [{"whole_spin": "doublet", "tries": 224, "path": "The lowest found. A lower one may exist.", "stages": [{"saddle_between": "the reactants' complex and the products' complex, by descents on the potential, whose saddle is like this one", "imaginary_mode_cm-1": "1431i", "enthalpy_over_the_free_reactants_at_298_K_kJ_mol": {"ωB97M-V": -32.3, "PW6B95-D3(BJ)": -37.0, "PBE0-D3(BJ)": -47.1, "r²SCAN-D4": -57.1, "CCSD(T)": -32.1, "range": "25.0 kJ/mol, 61% of their mean size", "signs": "agree"}, "of_which_zero_point_kJ_mol": 4.1, "entropy_at_298_K_J_mol_K": -156.3, "parting": ["C–H 1.35 Å, order 0.52"], "forming": ["N–H 1.40 Å, order 0.35"], "other_bonds_between_the_two": ["Al–N 1.93 Å, order 0.71"], "charge_on_the_first_reactants_atoms_e": 0.07, "spin_on_them": 0.91, "structure_Å": "Al 0.00 0.00 0.00; C 1.88 0.98 0.34; H 2.66 1.02 -0.44; H 0.76 1.70 0.11; H 2.31 1.05 1.35; C 0.08 -0.92 -1.73; H -0.92 -1.25 -2.05; H 0.72 -1.82 -1.69; H 0.48 -0.27 -2.53; C -0.58 -0.82 1.68; H 0.00 -1.73 1.92; H -0.49 -0.14 2.53; H -1.64 -1.13 1.62; N -0.61 1.82 -0.17; H -1.15 2.28 0.55; H -0.83 2.23 -1.07"}], "lowest_complexes_found": [{"what": "the products' complex", "enthalpy_over_the_free_reactants_at_298_K_kJ_mol": {"ωB97M-V": -129.0, "PW6B95-D3(BJ)": -126.4, "PBE0-D3(BJ)": -131.1, "r²SCAN-D4": -133.3, "range": "6.9 kJ/mol, 5% of their mean size", "signs": "agree"}, "entropy_at_298_K_J_mol_K": -133.8, "parting": ["C–H 3.27 Å, order 0.00"], "forming": ["N–H 1.02 Å, order 0.96"], "other_bonds_between_the_two": ["Al–N 2.09 Å, order 0.47"], "charge_on_the_first_reactants_atoms_e": -0.15, "spin_on_them": 0.98}, {"what": "the reactants' complex", "enthalpy_over_the_free_reactants_at_298_K_kJ_mol": {"ωB97M-V": -127.9, "PW6B95-D3(BJ)": -132.8, "PBE0-D3(BJ)": -129.9, "r²SCAN-D4": -140.5, "range": "12.6 kJ/mol, 9% of their mean size", "signs": "agree"}, "entropy_at_298_K_J_mol_K": -125.6, "parting": ["C–H 1.09 Å, order 0.96"], "forming": ["N–H 3.27 Å, order 0.00"], "other_bonds_between_the_two": ["Al–N 1.79 Å, order 1.15"], "charge_on_the_first_reactants_atoms_e": 0.21, "spin_on_them": 0.93}]}], "rates": {"°C": [100, 200, 300, 400], "log10_rate_constant_cm3_per_molecule_and_s": {"ωB97M-V": [-10.0, -10.6, -11.0, -11.2], "PW6B95-D3(BJ)": [-9.6, -10.1, -10.6, -10.8], "PBE0-D3(BJ)": [-9.2, -9.4, -9.7, -10.1], "r²SCAN-D4": [-9.2, -9.2, -9.3, -9.5], "CCSD(T)": [-10.1, -10.6, -11.0, -11.2], "range": [0.9, 1.4, 1.7, 1.7]}, "ωB97M-V_log10_chance_per_collision": [-0.8, -1.5, -1.9, -2.1], "ωB97M-V_limited_at_300_°C_by": "a saddle", "ωB97M-V_tunnelling_factor_at_the_highest_saddle": [1.0, 1.0, 1.0, 1.0]}, "doubts": ["Some of these results are doubtful; see the notes after them."], "notes_on_the_results": {"doubts": ["Its highest saddle lies below the free reactants in electronic energy, where transition-state theory overstates the rate. No barrier was sought on the way into the complex before it."]}, "run_times": ["search over shapes, conformers and spins, with the learned potential OrbMol-v2, 4 runs (3 to 13 atoms): 9 to 34 s each on 4 vCPUs (AMD EPYC).", "ωB97X-D3(BJ) relaxations and vibrations, and single points in four functionals, in PySCF, 4 runs (3 to 13 atoms): 12 to 320 s each on 4 vCPUs (AMD EPYC).", "search for a reaction's path, with the learned potential OrbMol-v2, 2 runs (16 atoms): 425 to 487 s each on 16 vCPUs (AMD EPYC).", "ωB97X-D3(BJ) saddle search and vibrations, and single points in four functionals, in PySCF (16 atoms): 569 s on 8 vCPUs (Intel Xeon).", "ωB97X-D3(BJ) relaxation of a complex, its vibrations, and single points in four functionals, in PySCF, 2 runs (16 atoms): 568 to 616 s each on 8 vCPUs (AMD EPYC).", "CCSD(T) in a triple-zeta basis, and MP2 in that and a quadruple-zeta one, in PySCF (16 atoms): 8,044 s on 16 vCPUs (Intel Xeon).", "CCSD(T) in a triple-zeta basis, and MP2 in that and a quadruple-zeta one, in PySCF, 2 runs (12 to 13 atoms): 398 to 1,495 s each on 8 vCPUs (AMD EPYC).", "CCSD(T) in a triple-zeta basis, and MP2 in that and a quadruple-zeta one, in PySCF, 2 runs (3 to 4 atoms): 8 to 11 s each on 4 vCPUs (AMD EPYC)."]}